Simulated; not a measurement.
{"series": "Paramagnetic pairs with B on a site of Si in hafnon, HfSiO₄, at the charge 0", "what_changes": "its partner (a small v is a vacancy)", "about": "These values are gathered from the members' own records, and the series may have further members that aren't given here. A pair of members is compared in the methods that have both. The methods disagree on it if two put it in opposite orders, each by more than any stated margin, and it's otherwise too close to tell if one is within that margin. Signs are counted likewise. A percentage is null where the mean size is within the margin. Agreement between methods doesn't show that they're right.", "quantities": [{"quantity": "the principal hyperfine coupling of ¹⁷⁷Hf, for the shell and along the axis where it's largest in HSE06, in MHz", "methods_and_checks": ["These are calculated by DFT in VASP, in HSE06, a dielectric-dependent PBE0, r²SCAN and PBEsol, all at HSE06's static structure, with no spin–orbit coupling. Even in the hybrids, a small isotropic part can be off by tens of per cent or more for that reason, as each record's tests on radicals show. Each cell has one k-point. For the same spin density a coupling goes as 1/S. Against measured couplings, HSE06's median error in size was 7% for nuclei other than transition-metal guests' own, which passed our check, and 39% for those, which missed it: d³ and d⁵ ions were too small, and the d⁷ and d⁸ ions of Co, Ni and Cu too large."], "members": [{"member": "Si_Hf, S = 1/2", "note": "perhaps not the lowest state", "HSE06": -13.6, "DD-PBE0": -13.7, "r²SCAN": -13.8, "PBEsol": -12.4}, {"member": "Ti_Hf, S = 1/2", "note": "the PAW file's error in its metal's a is large; perhaps not the lowest state", "HSE06": -15.3, "DD-PBE0": -15.4, "r²SCAN": -15.7, "PBEsol": -14.0}, {"member": "v_O, S = 1/2", "HSE06": 201.0, "DD-PBE0": 203.0, "r²SCAN": 203.0}]}, {"quantity": "the principal hyperfine coupling of ¹⁷O, for the shell and along the axis where it's largest in HSE06, in MHz", "methods_and_checks": ["These are calculated by DFT in VASP, in HSE06, a dielectric-dependent PBE0, r²SCAN and PBEsol, all at HSE06's static structure, with no spin–orbit coupling. Even in the hybrids, a small isotropic part can be off by tens of per cent or more for that reason, as each record's tests on radicals show. Each cell has one k-point. For the same spin density a coupling goes as 1/S. Against measured couplings, HSE06's median error in size was 7% for nuclei other than transition-metal guests' own, which passed our check, and 39% for those, which missed it: d³ and d⁵ ions were too small, and the d⁷ and d⁸ ions of Co, Ni and Cu too large."], "members": [{"member": "Si_Hf, S = 1/2", "note": "perhaps not the lowest state", "HSE06": -289.0, "DD-PBE0": -293.0, "r²SCAN": -322.0, "PBEsol": -234.0}, {"member": "Ti_Hf, S = 1/2", "note": "the PAW file's error in its metal's a is large; perhaps not the lowest state", "HSE06": -309.0, "DD-PBE0": -312.0, "r²SCAN": -354.0, "PBEsol": -242.0}, {"member": "v_O, S = 1/2", "HSE06": -27.8, "DD-PBE0": -27.6, "r²SCAN": -29.9, "PBEsol": -30.3}], "agreement": {"margin": 1.0, "all methods": {"on_each_member's_sign": {"agree": 3, "disagree": 0}, "on_each_pair's_order": {"agree": 3, "disagree": 0}}, "DD-PBE0 against HSE06": {"on_each_member's_sign": {"agree": 3, "disagree": 0}, "on_each_pair's_order": {"agree": 3, "disagree": 0}, "mean_difference": -2.27, "mean_absolute_difference_as_percent_of_the_mean_size": 1.2, "mean_absolute_difference_in_changes_between_members_as_percent_of_their_mean_size": 1.5}, "r²SCAN against HSE06": {"on_each_member's_sign": {"agree": 3, "disagree": 0}, "on_each_pair's_order": {"agree": 3, "disagree": 0}, "mean_difference": -26.7, "mean_absolute_difference_as_percent_of_the_mean_size": 12.8, "mean_absolute_difference_in_changes_between_members_as_percent_of_their_mean_size": 15.3}, "PBEsol against HSE06": {"on_each_member's_sign": {"agree": 3, "disagree": 0}, "on_each_pair's_order": {"agree": 3, "disagree": 0}, "mean_difference": 39.8, "mean_absolute_difference_as_percent_of_the_mean_size": 19.9, "mean_absolute_difference_in_changes_between_members_as_percent_of_their_mean_size": 24.7}}}, {"quantity": "the principal hyperfine coupling of ²⁹Si, for the shell and along the axis where it's largest in HSE06, in MHz", "methods_and_checks": ["These are calculated by DFT in VASP, in HSE06, a dielectric-dependent PBE0, r²SCAN and PBEsol, all at HSE06's static structure, with no spin–orbit coupling. Even in the hybrids, a small isotropic part can be off by tens of per cent or more for that reason, as each record's tests on radicals show. Each cell has one k-point. For the same spin density a coupling goes as 1/S. Against measured couplings, HSE06's median error in size was 7% for nuclei other than transition-metal guests' own, which passed our check, and 39% for those, which missed it: d³ and d⁵ ions were too small, and the d⁷ and d⁸ ions of Co, Ni and Cu too large."], "members": [{"member": "Si_Hf, S = 1/2", "note": "perhaps not the lowest state", "HSE06": 41.7, "DD-PBE0": 42.2, "r²SCAN": 41.0, "PBEsol": 36.1}, {"member": "Ti_Hf, S = 1/2", "note": "the PAW file's error in its metal's a is large; perhaps not the lowest state", "HSE06": 1.98, "DD-PBE0": 1.93, "r²SCAN": 2.75, "PBEsol": 3.72}, {"member": "v_O, S = 1/2", "HSE06": -35.9, "DD-PBE0": -35.7, "r²SCAN": -36.6, "PBEsol": -39.0}], "agreement": {"margin": 1.0, "all methods": {"on_each_member's_sign": {"agree": 3, "disagree": 0}, "on_each_pair's_order": {"agree": 3, "disagree": 0}}, "DD-PBE0 against HSE06": {"on_each_member's_sign": {"agree": 3, "disagree": 0}, "on_each_pair's_order": {"agree": 3, "disagree": 0}, "mean_difference": 0.217, "mean_absolute_difference_as_percent_of_the_mean_size": 0.9, "mean_absolute_difference_in_changes_between_members_as_percent_of_their_mean_size": 0.7}, "r²SCAN against HSE06": {"on_each_member's_sign": {"agree": 3, "disagree": 0}, "on_each_pair's_order": {"agree": 3, "disagree": 0}, "mean_difference": -0.21, "mean_absolute_difference_as_percent_of_the_mean_size": 2.7, "mean_absolute_difference_in_changes_between_members_as_percent_of_their_mean_size": 1.9}, "PBEsol against HSE06": {"on_each_member's_sign": {"agree": 3, "disagree": 0}, "on_each_pair's_order": {"agree": 3, "disagree": 0}, "mean_difference": -2.32, "mean_absolute_difference_as_percent_of_the_mean_size": 13.1, "mean_absolute_difference_in_changes_between_members_as_percent_of_their_mean_size": 9.5}}}]}